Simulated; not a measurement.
{"material": "R3m BaTiO₃(11-20) on Pm-3m PbTiO₃(110)", "family": "junctions of semiconductors and insulators", "design": {"substrate": "PbTiO3 Pm-3m", "film": "BaTiO3 R3m", "fit": 1}, "method": "One abrupt interface between two stoichiometric slabs in vacuum, at 0 K, with the film strained to the substrate. Indices are on the axes of each space group's standard setting. Each crystal was relaxed beforehand in r²SCAN+rVV10 in VASP. The learned potential PET-MAD ranked its faces and endings, and with D3 chose the arrangement, and but for magnetic metals and some other magnets set the film's thinning and inner displacements and each slab's far face, which DFT holds as they are. r²SCAN+rVV10 in our DFT code (PAW, 480 eV, dipole correction) relaxed up to 6 Å on each side of the interface, and the same atoms of each slab alone, for up to three pairs of endings. The values are those of the pair with the highest work of separation less the cost of its two cuts, which is the potential's less what the bare slabs gain in DFT. Band edges are those of the unstrained bulk crystals in HSE06, plus any spin–orbit shift from r²SCAN in VASP, lined up by the atoms' potentials in each slab's middle, and followed to the interface along any field there.", "check_against_measurements": {"summary": "The valence offsets were compared with published measurements on 103 pairs, whatever face was measured, and the conduction offsets on 40, many of them derived from measured gaps. They were 0.91 and 0.93 eV off (root mean square). Half of the valence offsets were within 0.38 eV, but 19 missed by over 1 eV, and the worst by 3.9 eV. Sorted afterwards, those with a face that is said to be made neutral by a partly filled plane, or with a warning of a field, did no better than predicting no change, and those with a gap of over 6 eV were about 1.2 eV off. The work and the dipole are unchecked. About a fifth of the library was added after this comparison: most of its magnets, ordered alloys and semimetals, every crystal of over 24 atoms, and those with Pr, Nd or a noble gas.", "properties": {"valence offset": {"bar": "missed, with a mean error in a change of 0.92 eV, against a bar of 0.35 and 1.76 for predicting no change", "least_change_taken_as_resolved": "0.95 eV"}, "conduction offset": {"bar": "missed, with a mean error in a change of 0.70 eV, against a bar of 0.35 and 1.42 for predicting no change", "least_change_taken_as_resolved": "0.95 eV"}}}, "warnings": ["Nothing tests how far the two crystals would react in time, or whether this interface could be grown. Other faces, endings or oxygen contents can give very different values."], "caution": "Some of these results are doubtful; see the notes after them.", "substrate": {"formula": "PbTiO3", "space_group": "Pm-3m", "lattice_lengths_A": [3.93, 3.93, 3.93], "face": "(110)", "cells_in_the_ending": 1, "outer_planes_before_relaxing": "O, PbTiO at 1.4 Å, O₂ at 2.8 Å (the cut goes through a plane of O₂, and leaves it partly filled, with O)", "on_the_relaxed_bare_face": "each element's outermost atom lies at a depth of 0.0 Å for O, 0.5 Å for Pb and 1.6 Å for Ti", "hse06_gap_eV": 2.71, "r2scan_rvv10_gap_without_spin_orbit_coupling_eV": 1.91, "spin_orbit_coupling_included": true, "bare_ionisation_energy_eV": 5.96, "bare_electron_affinity_eV": 3.26}, "film": {"formula": "BaTiO3", "space_group": "R3m", "lattice_lengths_A": [5.654, 5.654, 6.944], "face": "(11-20)", "cells_in_the_ending": 1, "outer_planes_before_relaxing": "O, BaTiO at 1.4 Å, O₂ at 2.8 Å (the cut goes through a plane of O₂, and leaves it partly filled, with O)", "on_the_relaxed_bare_face": "each element's outermost atom lies at a depth of 0.0 Å for O, 1.1 Å for Ba and 1.3 Å for Ti", "note": "The lattice lengths are the unstrained crystal's, and the bare levels the strained film's.", "hse06_gap_eV": 3.67, "r2scan_rvv10_gap_without_spin_orbit_coupling_eV": 2.6, "spin_orbit_coupling_included": true, "bare_ionisation_energy_eV": 7.15, "bare_electron_affinity_eV": 3.49}, "fit": "1 cell of BaTiO₃(11-20) on 1 of PbTiO₃(110), with [1-10-1] along [001], in 21.8 Å² and 70 atoms; the film is strained by −1.7% and −2.0% in the plane and +1.4% along its normal", "values": {"valence_offset_eV": -0.78, "conduction_offset_eV": 0.18, "work_of_separation_J_per_m2": 2.83, "shortest_distance_across_A": 2.07, "interface_dipole_eV": 0.41, "alignment": "straddling (type I), with the lower conduction edge in PbTiO₃ and the higher valence edge in PbTiO₃"}, "standard_errors": {}, "definitions": {"valence_offset_eV": "The film's valence edge less the substrate's.", "conduction_offset_eV": "The film's conduction edge less the substrate's.", "work_of_separation_J_per_m2": "The energy to part the interface into two relaxed slabs, with the film still strained.", "shortest_distance_across_A": "The shortest distance between an atom of the substrate and one of the film.", "interface_dipole_eV": "How far joining raises the film's levels against the substrate's, from where a common vacuum level puts them."}, "search": ["the learned potential PET-MAD, with D3's dispersion, relaxed 32 placings, and has a work of separation of 2.86 J/m² for this one", "PbTiO₃ ends, before relaxing and in one cell of its face, in O, PbTiO at 1.4 Å, O₂ at 2.8 Å (the cut goes through a plane of O₂, and leaves it partly filled, with O)", "BaTiO₃ ends, before relaxing and in one cell of its face, in O, BaTiO at 1.4 Å, O₂ at 2.8 Å (the cut goes through a plane of O₂, and leaves it partly filled, with O)"], "other_endings": [], "bonding": "shortest distance across 2.07 Å (Ti–O, the film's atom first); contacts within 1.17 times their covalent radii and 0.7 Å of both atoms' shortest: Ti–O 4.6 per nm² at 2.07 Å, O–Ti 4.6 per nm² at 2.12 Å, Ba–O 9.2 per nm² at 2.74–2.83 Å", "structure": {"cell_A": [[3.93, 0.0, 0.0], [0.0, 5.557, 0.0], [0.0, 0.0, 53.76]], "symbols": "O Pb Ti O O O Pb Ti O O O Pb Ti O O O Pb Ti O O O Pb Ti O O O Pb Ti O O O Pb Ti O O O Ba Ti O O O Ba Ti O O O Ba Ti O O O Ba Ti O O O Ba Ti O O O Ba Ti O O O Ba Ti O O", "substrate_atoms": 35, "positions_from_the_learned_potential_A": [[1.98, 3.83, 7.25], [0.02, 4.95, 7.71], [1.98, 2.84, 8.88], [0.01, 2.86, 8.7], [1.97, 1.23, 9.86], [1.96, 4.08, 10.16], [0.04, 3.03, 11.58], [2.05, 0.15, 11.36], [3.92, 5.51, 11.5], [1.96, 4.17, 12.82], [1.96, 1.39, 12.82], [0.0, 0.0, 14.21], [1.96, 2.78, 14.21], [0.0, 2.78, 14.21], [1.96, 1.39, 15.6], [1.96, 4.17, 15.6], [0.0, 2.78, 16.99], [1.96, 0.0, 16.99], [0.0, 0.0, 16.99], [1.96, 4.17, 18.37], [1.96, 1.39, 18.37], [0.0, 0.0, 19.76], [1.96, 2.78, 19.76], [0.0, 2.78, 19.76], [1.98, 1.31, 21.12], [1.98, 4.08, 21.18], [3.87, 2.98, 22.52], [1.92, 0.1, 22.56], [0.02, 5.44, 22.53], [1.99, 4.08, 23.91], [1.99, 1.29, 23.97], [3.84, 0.2, 25.37], [1.92, 2.9, 25.33], [0.02, 2.66, 25.34], [1.98, 4.1, 26.74], [1.97, 1.39, 46.51], [3.93, 2.76, 45.46], [1.96, 0.19, 45.24], [0.01, 5.38, 45.35], [1.97, 1.31, 43.83], [1.97, 4.03, 43.93], [3.92, 5.55, 42.43], [1.93, 2.86, 42.48], [0.02, 2.72, 42.47], [1.97, 4.09, 41.05], [1.97, 1.31, 41.02], [3.92, 2.79, 39.6], [1.92, 0.09, 39.6], [0.03, 5.5, 39.6], [1.97, 1.31, 38.19], [1.97, 4.09, 38.15], [3.92, 0.01, 36.73], [1.92, 2.86, 36.73], [0.03, 2.72, 36.73], [1.97, 4.09, 35.32], [1.97, 1.31, 35.28], [3.92, 2.79, 33.87], [1.92, 0.09, 33.86], [0.03, 5.5, 33.87], [1.97, 1.33, 32.46], [1.97, 4.11, 32.41], [3.92, 0.02, 31.01], [1.95, 2.86, 31.01], [0.01, 2.73, 31.01], [1.97, 4.11, 29.61], [1.97, 1.33, 29.56], [3.91, 2.8, 28.17], [1.91, 0.06, 28.16], [0.03, 5.51, 28.16], [1.99, 1.31, 26.75]], "relaxed_positions_A": [[1.98, 3.83, 7.25], [0.02, 4.95, 7.71], [1.98, 2.84, 8.88], [0.01, 2.86, 8.7], [1.97, 1.23, 9.86], [1.96, 4.08, 10.16], [0.04, 3.03, 11.58], [2.05, 0.15, 11.36], [3.92, 5.51, 11.5], [1.96, 4.17, 12.82], [1.96, 1.39, 12.82], [0.0, 0.0, 14.21], [1.96, 2.78, 14.21], [0.0, 2.78, 14.21], [1.96, 1.39, 15.6], [1.96, 4.17, 15.6], [0.0, 2.78, 16.99], [1.96, 0.0, 16.99], [0.0, 0.0, 16.99], [1.96, 4.17, 18.37], [1.96, 1.39, 18.37], [0.0, 0.0, 19.76], [1.96, 2.78, 19.76], [0.0, 2.78, 19.76], [1.98, 1.32, 21.13], [1.98, 4.1, 21.17], [3.87, 2.97, 22.53], [1.92, 0.09, 22.55], [0.02, 5.45, 22.54], [1.99, 4.08, 23.92], [2.0, 1.29, 23.97], [3.85, 0.19, 25.35], [1.92, 2.89, 25.34], [0.02, 2.66, 25.34], [1.98, 4.1, 26.74], [1.97, 1.38, 46.51], [3.93, 2.75, 45.46], [1.96, 0.18, 45.25], [0.01, 5.37, 45.35], [1.97, 1.3, 43.84], [1.97, 4.01, 43.94], [3.92, 5.53, 42.43], [1.93, 2.85, 42.49], [0.02, 2.71, 42.48], [1.97, 4.08, 41.06], [1.97, 1.3, 41.02], [3.92, 2.78, 39.6], [1.92, 0.07, 39.6], [0.03, 5.49, 39.6], [1.97, 1.3, 38.19], [1.97, 4.08, 38.15], [3.92, 0.0, 36.74], [1.92, 2.85, 36.74], [0.03, 2.71, 36.74], [1.97, 4.08, 35.32], [1.97, 1.3, 35.29], [3.92, 2.78, 33.87], [1.92, 0.07, 33.87], [0.03, 5.49, 33.87], [1.97, 1.33, 32.47], [1.97, 4.1, 32.42], [3.92, 0.0, 31.02], [1.95, 2.84, 31.01], [0.01, 2.73, 31.02], [1.97, 4.11, 29.61], [1.97, 1.33, 29.57], [3.92, 2.79, 28.17], [1.92, 0.05, 28.16], [0.02, 5.52, 28.16], [1.99, 1.31, 26.76]], "largest_force_eV_per_A": 0.064}, "notes_on_the_results": {"warnings": ["PbTiO₃'s bare levels, and so the dipole, are those of its partly filled plane, and may be far from a real surface's. So may the line-up, where the crystals hardly bond.", "BaTiO₃'s bare levels, and so the dipole, are those of its partly filled plane, and may be far from a real surface's. So may the line-up, where the crystals hardly bond."]}, "run_times": ["structure search with the learned potential PET-MAD and D3 (70 atoms): 286 s on 16 vCPUs (AMD EPYC).", "r²SCAN+rVV10 potentials and edges of a bulk crystal in our DFT code, 2 runs (5 atoms): 7 to 8 s each on 16 vCPUs (AMD EPYC, Intel Xeon).", "HSE06 band edges of a bulk crystal in our DFT code, 2 runs (5 atoms): 5 to 6 s each on 16 vCPUs (AMD EPYC).", "r²SCAN+rVV10 relaxation of a slab in our DFT code, 3 runs (35 to 70 atoms): 41 to 130 s each on 16 vCPUs (Intel Xeon).", "r²SCAN+rVV10 single point of a slab in our DFT code, 3 runs (35 to 70 atoms): 24 to 65 s each on 16 vCPUs (Intel Xeon)."]}